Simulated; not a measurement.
{"formula": "Fe6GaGe", "space_group": "P4/mmm", "property": "orbital make-up of the electronic states", "method": {"name": "r²SCAN, with Löwdin's projections of the states", "program": "our DFT code", "known_error": "In our tests on 61 crystals, our DFT code and VASP agreed within 0.05 eV on a centre and 1 point on a share nine times in ten, but another choice of orbitals often changes a share by 10 to 60% of itself, and typically moves a centre by 0.1 eV, or by 0.3 for an early metal's d and 0.7 for a metal's p."}, "notes": ["Our DFT code projects the states on free atoms' orbitals, made orthogonal by Löwdin's method, and our own script averages over energy, so counts and shares are approximate.", "A shell's centre is the mean energy of the middle 80% of its filled states, over all its element's atoms, and its marks are the means around their 10% and 90% points. Its count includes its share of the bonds, so a formally empty shell has one too.", "Energies are from the Fermi level, and states are counted down to −12 eV, or −17 for Ga 4s, Ga 4p, Ge 4s and Ge 4p. A shell may have gaps between its marks, so its centre is a mean and needn't be a level. Weight in a distant band can pull a mark far out, and the centre too.", "Densities of states are of both spins, and are converged to about 5%, except beside narrow peaks and in dips. Those at the Fermi level are averaged over about 0.1 eV, so beside a steep edge they take in its tail.", "The rest of the states lies in shells that aren't named, such as most elements' outer s, or in no orbital, as between the atoms. Most metals' empty p shells aren't projected on, so their neighbours' counts and shares take in part of that weight.", "The remaining notes are on the crystal's structure and ground state.", "r²SCAN can give a metal moments that are too large, or that the real one lacks, and can choose the wrong order."], "caution": "The crystal's structure or ground state is in some doubt; see the notes after the results.", "values": {"filled_shells": {"Fe 3d": {"electrons_per_atom": 6.8, "centre_eV": -2.75, "lower_mark_eV": -4.8, "upper_mark_eV": -0.9}, "Ga 4s": {"electrons_per_atom": 1.3, "centre_eV": -7.73, "lower_mark_eV": -9.7, "upper_mark_eV": -2.9}, "Ga 4p": {"electrons_per_atom": 2.7, "centre_eV": -4.06, "lower_mark_eV": -7.1, "upper_mark_eV": -1.2}, "Ge 4s": {"electrons_per_atom": 1.5, "centre_eV": -9.97, "lower_mark_eV": -11.7, "upper_mark_eV": -3.9}, "Ge 4p": {"electrons_per_atom": 3.3, "centre_eV": -4.67, "lower_mark_eV": -7.0, "upper_mark_eV": -1.5}}, "states_at_the_fermi_level_per_eV_per_atom": 0.45, "mean_states_per_eV_per_atom_in_ranges_from_the_fermi_level": {"−1.5 to 0 eV": 0.79, "−0.3 to 0 eV": 0.45, "0 to 0.3 eV": 0.4, "0 to 1.5 eV": 0.74}, "shares_at_the_fermi_level_percent": {"Fe 3d": 70, "Ge 4p": 12, "Ga 4p": 9, "Ge 4s": 1, "Ga 4s": 1, "the rest": 8}, "states_at_the_fermi_level_per_eV_per_atom_of_its_element": {"Fe 3d": 0.42, "Ga 4s": 0.021, "Ga 4p": 0.32, "Ge 4s": 0.026, "Ge 4p": 0.42}}, "structure": {"cell": {"a": 3.649, "c": 7.276}, "sites": [["Fe", "1a", 0, 0, 0], ["Fe", "1b", 0, 0, 0.5], ["Fe", "4i", 0, 0.5, 0.2503], ["Ga", "1c", 0.5, 0.5, 0], ["Ge", "1d", 0.5, 0.5, 0.5]], "relaxed_in": "r²SCAN", "starting_structure": "a guess, made by putting other elements into another crystal's structure, and relaxing or resizing it with learned potentials"}, "ground_state": {"method": "r²SCAN", "program": "our DFT code", "energy_above_hull_meV_per_atom": 0, "magnetic_order": "ferromagnetic"}, "notes_on_the_results": {"notes": ["Within 1.5 eV of the Fermi level the density of states, per eV and atom and averaged over about 0.1 eV, is highest (1.21) at the upper end of that range. Within 1.5 eV of the Fermi level it is lowest (0.38) at +0.15 eV.", "The remaining notes are on the crystal's structure and ground state.", "Learned potentials relaxed some other structures of this formula and put them higher, and DFT didn't calculate them, so one may still be lower."]}, "run_times": {"this_property": ["Our DFT code, r²SCAN single point with density of states (8 atoms, 500 k-points, 2,916-point k-mesh for the density of states, spin-polarised): 31 s on 16 vCPUs (AMD EPYC)."]}}